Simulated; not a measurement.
{"formula": "InTaTeO5(TeO3)", "space_group": "Pca2_1", "property": "effective masses", "method": {"name": "r²SCAN without spin–orbit coupling or phonons, as the bare bands' conductivity masses, averaged over each edge's carriers at 300 K", "program": "The DFT code and BoltzTraP2 26.3.1", "known_error": "In our tests against HSE06 with spin–orbit coupling, r²SCAN's mean masses were 8% off for the electrons of 12 semiconductors and 13% off for the holes of nine, which were mostly too light."}, "notes": ["A carrier's mass is the harmonic mean over directions.", "The distance to the next band is the least at one k-point, among the states within 0.1 eV of the edge.", "Spin–orbit coupling on its heavy atoms can change the masses markedly.", "Values are capped at 50 mₑ. A heavier mass is only rough, and the interpolation's noise can make it far too light.", "The remaining notes are on the crystal's structure and ground state.", "The gap in r²SCAN is typically 20 to 30% too narrow, by our tests."], "structure": {"cell": {"a": 7.605, "b": 10.909, "c": 7.695}, "sites": [["In", "4a", 0.0045, 0.0124, 0], ["Ta", "4a", 0.019, 0.5029, 0.4987], ["Te", "4a", 0.208, 0.7479, 0.1475], ["Te", "4a", 0.2353, 0.2157, 0.2422], ["O", "4a", 0.0175, 0.536, 0.2571], ["O", "4a", 0.0512, 0.1258, 0.7005], ["O", "4a", 0.0627, 0.0905, 0.2709], ["O", "4a", 0.0646, 0.6769, 0.9736], ["O", "4a", 0.0812, 0.673, 0.5634], ["O", "4a", 0.1882, 0.162, 0.989], ["O", "4a", 0.2427, 0.4517, 0.0077], ["O", "4a", 0.2487, 0.8962, 0.5171]], "relaxed_in": "r²SCAN", "starting_structure": "a guess, made by putting other elements into another crystal's structure, and relaxing or resizing it with learned potentials"}, "values": {"electron_mass_mₑ": 0.89, "electron_masses_by_direction_mₑ": {"along a": 0.78, "along c": 0.85, "along b": 1.1}, "electron_density_of_states_mass_mₑ": 0.86, "effective_density_of_conduction_states_at_300_K_per_cm3": 2e+19, "conduction_bottom_at": "Γ", "distance_to_the_next_conduction_band_eV": 0.14, "hole_mass_mₑ": 2.2, "hole_masses_by_direction_mₑ": {"along c": 1.3, "along a": 1.6, "along b": "over 50"}, "hole_density_of_states_mass_mₑ": 2.9, "effective_density_of_valence_states_at_300_K_per_cm3": 1.2e+20, "valence_top_at": "Γ", "distance_to_the_next_valence_band_eV": 0.52}, "ground_state": {"method": "r²SCAN", "program": "dft", "energy_above_hull_meV_per_atom": 2, "magnetic_order": "none"}, "notes_on_the_results": {"notes": ["Holes, whose edge lies at Γ: 1.28 mₑ along c, 1.65 along a and 180 along b, with a harmonic mean of 2.16. Their density-of-states mass, with all bands and valleys, is 2.89 mₑ. At the edge's own wavevector, the next band lies 0.68 eV lower. Among the states within 0.1 eV of the edge, that vertical distance falls to about 0.52 eV."]}, "run_times": {"this_property": ["r²SCAN single point with band energies, 5 runs (48 atoms, 3×3×3 k-mesh): from 25 s (bands at 24 k-points) to 12 min (bands at 320 k-points) on 16 vCPUs (Intel Xeon), summing to 23 min.", "BoltzTraP2, band interpolation and Boltzmann transport (48 atoms, 4 bands, 239 irreducible k-points): 2 s on 4 vCPUs (AMD EPYC).", "Together these used 6.1 vCPU-hours."]}}